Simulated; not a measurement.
{"film": "amorphous In–Zn oxide (In:Zn = 2:1)", "defect": "an added N₂ molecule", "series": "N₂ molecules in amorphous In–Zn oxide (In:Zn = 2:1), from site to site", "method": "Plane-wave PAW DFT in our DFT code, at the one k-point (¼, ¼, ¼) and at the film's own fixed lattice. r²SCAN found the structures, with the middle of a smooth cutoff at 330 eV in the searches and then at 540 eV. HSE06, DD-PBE0 and HISS are single points at those structures, at 510 eV. DD-PBE0 has 1/ε∞ = 0.246 of exact exchange, by the film's calculated ε∞, and HISS is a double range-separated hybrid. An even number of electrons was relaxed without spin, and then tested for a lower magnetic state in r²SCAN, but not in the hybrids. \"HSE06, relaxed\" is no single point, but has each structure converged again in HSE06. At each charge DFT relaxed starting structures about the site. Where a first round of those gave a form of the wanted sort, with an even number of electrons, a learned potential proposed more. The lowest form of that sort was taken, which needn't be the lowest in the cell. Where hops were searched, it then settled, step by step, into any lower minimum that it reaches with its charge kept, either over less than 0.2 eV or, if that minimum is no hop away, by a way no higher than its lowest hop. The film wasn't annealed about it. Only whole, neutral N₂ was searched. The first starts lay within about 3.5 Å of the chosen O, and were followed wherever they relaxed to. No dispersion correction was added, which would lower a molecule's energy in the film. Its turning and rattling are treated as harmonic vibrations, which is crude in a wide void. A hop moves the defect by over 1.5 Å, or changes which anions are bonded to each other. It keeps its charge all the way, and in r²SCAN has a barrier back of at least 0.15 eV. Ways on which the charge leaves for a band weren't aimed at, and don't count. A hop may only cross the void that it's in, and leaving that can take several times as much, so the lowest doesn't show how mobile it is. It starts beside its cell's widest void, so the barriers to leaving that are probably higher than those between narrower places. A hop's barrier is r²SCAN's highest saddle over the start, with no zero-point energy or correction for images. Where it has several, those within 0.1 eV of that one were tested too, and some lower ones, as where its prefactor is large. Its rate adds the waiting time over any of them that lengthens the wait by a quarter or more in some method. An untested one may still be the slowest. A rate is along that one way, and counts no time in any minimum but the start. A hop's end may fall further. A single hop may be undone, so these aren't the activation energies of diffusion. Climbing-image nudged elastic bands (NEBs) ran towards the likeliest neighbouring minima. A saddle was sought at each hump, and any that converged was relaxed down both sides, until saddles, or NEBs with no hump, joined the two ends, or a few rounds had run. The lowest hops found are given, with each sort of end in turn. Rates are from harmonic transition-state theory with quantum modes and no thermal expansion, times Skodje and Truhlar's tunnelling factor for a parabolic barrier. A prefactor is one saddle's rate divided by exp(−barrier/kT), so it includes the zero-point energy, which the barrier leaves out. Every method's rate has r²SCAN's prefactor, in which any other mode within 15 cm⁻¹ of zero counts as 15. The modes are the whole cell's, at the lower cutoff. Structures and charges are r²SCAN's. A way that was still unjoined after a few rounds of NEBs was dropped, unless those put it under every joined hop, in which case more were run. In, Ga and Zn count as bonded to O, F or N within 2.65, 2.35 and 2.5 Å, and to Cl within 0.35 more. Two anions are bonded within 2.1 Å, or 2.3 with Cl. A metal's count of O leaves out an added O₂. Its bond to O is broken or made if it passes that length by 0.15 Å on both sides.", "film's_making": "The film is modelled by 8 cubic, periodic and stoichiometric cells of 168 atoms, with no surface and no hydrogen of their own. A learned potential cooled each from a melt, at 30 K/ps from 1,900 to 700 K, at no pressure. Most compositions were cooled more slowly, but those like this one then tend to crystallise. r²SCAN relaxed the cells to zero pressure, though a cube keeps a shear stress of about 1 GPa, and aged them: it put a vacancy (neutral, and +2) or a proton at each O, or a hydride beside each metal atom, relaxed, undid that and relaxed again, and kept any form that was over 0.04 eV lower with no O–O or metal–metal bond. A wider search can still find lower ones. A sputtered or ALD film isn't made so, and its structure may differ.", "known_errors": "At 14 sites of seven such defects in two compositions, r²SCAN's search was repeated with about twice the starts and paths. Two, of F and Cl in an O's place, found lower starts and hadn't ended. Of the others' 14 lowest barriers, eight stayed within 0.05 eV, and six fell, by 3 to 23%, so a lower hop is often missed. Converged again in cells four times as large, in r²SCAN at the lower cutoff, 13 barriers moved by 0.06 eV (root mean square; 4% of their mean), and one of them by about 20%. Another, which moves 26 atoms, didn't converge there. At the same structures, 94 r²SCAN barriers, none of them O₂'s, differed in VASP by 0.05 eV (root mean square; 4% of their mean), and the oxide ion's by 9%. Against the RPA at the same structures, 131 barriers of F, Cl, N₂ and the oxide ion differed by 8% in r²SCAN, 4% in HSE06, 5% in DD-PBE0 and 14% in HISS (root mean squares, over their mean of 1.3 eV). These defects' prefactors weren't tested, and nor was the harmonic approximation.", "lab_check": "We know of no measured barrier or rate that is surely this defect's, so these values are unchecked.", "cell": {"atoms": "In48 Zn24 O96", "side_Å": 13.05, "film's_density_g/cm³": 6.48}, "site": "cell 1, site 114, an O that was chosen beside its cell's widest void", "charges": [{"charge": "0", "start": {"it_is": "an N₂ molecule", "bonds": ["N–N at 1.093 Å"], "its_anions": [{"atom": "N", "its_metals_(and_how_many_O_each_has)": "none", "Bader_charge_e": -0.04}, {"atom": "N", "its_metals_(and_how_many_O_each_has)": "none", "Bader_charge_e": -0.04}]}, "search": "12 relaxations at neighbouring places, 15 NEBs and 12 saddles, some of which may be the same", "hops": [{"hop": "N₂ moves to another place", "its_move_Å": 3.31, "saddles_on_the_way": 1, "film's_change": {"furthest_move": "N by 3.45 Å", "move_over_0.5_Å": "2 N and 1 O"}, "saddle": {"its_unstable_mode_moves_most": "N", "bonds": ["N–N at 1.099 Å"], "its_anions": [{"atom": "N", "its_metals_(and_how_many_O_each_has)": "In at 2.48 Å (5 O)", "Bader_charge_e": -0.05}, {"atom": "N", "its_metals_(and_how_many_O_each_has)": "Zn at 2.38 Å (4 O)", "Bader_charge_e": -0.03}], "atoms_within_3.5_Å_of_the_moving_N_xyz": "N 0.00 0.00 0.00; N 0.63 0.84 -0.32; Zn -1.21 -0.51 -1.99; O -1.62 1.33 -1.46; O 1.11 0.98 2.16; O 0.68 -1.36 -2.15; In 2.47 -0.17 0.99; O 2.06 -2.20 0.54; In -2.07 2.24 0.36; O -1.86 -2.27 -1.62", "imaginary_wavenumber_cm⁻¹": 108}, "end": {"it_is": "an N₂ molecule", "bonds": ["N–N at 1.101 Å"], "its_anions": [{"atom": "N", "its_metals_(and_how_many_O_each_has)": "Zn at 2.43 Å (4 O), In at 2.54 Å (5 O)", "Bader_charge_e": -0.06}, {"atom": "N", "its_metals_(and_how_many_O_each_has)": "Zn at 2.33 Å (4 O), In at 2.59 Å (5 O)", "Bader_charge_e": -0.08}]}, "end_over_the_start_eV": {"r²SCAN": 1.3, "HSE06": 1.36, "DD-PBE0": 1.36, "HISS": 1.36, "HSE06, relaxed": 1.36}, "barrier_eV": {"r²SCAN": 1.47, "HSE06": 1.48, "DD-PBE0": 1.48, "HISS": 1.45, "HSE06, relaxed": 1.48}, "barrier's_range_across_methods": {"eV": 0.03, "percent_of_their_mean": 2}, "zero-point_change_eV": 0.03, "rates": {"100 °C": {"prefactor_THz": 0.18, "log10_of_the_rate_per_second": {"r²SCAN": -8.6, "HSE06": -8.7, "DD-PBE0": -8.7, "HISS": -8.3, "HSE06, relaxed": -8.8}, "range_in_decades": 0.4}, "250 °C": {"prefactor_THz": 0.2, "log10_of_the_rate_per_second": {"r²SCAN": -2.8, "HSE06": -2.9, "DD-PBE0": -2.9, "HISS": -2.7, "HSE06, relaxed": -3.0}, "range_in_decades": 0.3}, "400 °C": {"prefactor_THz": 0.21, "log10_of_the_rate_per_second": {"r²SCAN": 0.3, "HSE06": 0.3, "DD-PBE0": 0.3, "HISS": 0.5, "HSE06, relaxed": 0.2}, "range_in_decades": 0.2}}}], "barriers_of_the_other_hops_that_were_found,_in_r²SCAN_at_the_lower_cutoff_eV": [1.71, 2.15, 3.28]}], "note_on_the_runs": "A run of rough relaxations has up to four, with the time of all and the steps of the longest.", "run_times": ["rough r²SCAN relaxations of a search, in our DFT code, 3 runs (170 atoms): 507 to 811 s each on 4 vCPUs (AMD EPYC).", "rough r²SCAN bands, with their saddles and descents, in our DFT code, 15 runs (170 atoms): 511 to 5,792 s each on 4 vCPUs (AMD EPYC, Intel Xeon).", "r²SCAN saddle search and single point, in our DFT code (170 atoms): 344 s on 8 vCPUs (Intel Xeon).", "single points in HSE06, DD-PBE0, HISS, with the search for lower states, in our DFT code, 2 runs (170 atoms): 39 to 40 s each on one H100.", "HSE06 saddle search and single point, in our DFT code (170 atoms): 42 s on one H100.", "r²SCAN relaxation and single point, in our DFT code (170 atoms): 423 s on 8 vCPUs (Intel Xeon).", "HSE06 relaxation and single point, in our DFT code (170 atoms): 23 s on one H100.", "the whole cell's rough r²SCAN force constants, by finite differences, in our DFT code, 2 runs (170 atoms): 211 to 229 s each on one H100."]}